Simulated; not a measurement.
{"formula": "Sr2AgAl7", "space_group": "P4mm", "property": "orbital make-up of the electronic states", "method": {"name": "r²SCAN, with Löwdin's projections of the states", "program": "our DFT code", "known_error": "In our tests on 61 crystals, our DFT code and VASP agreed within 0.05 eV on a centre and 1 point on a share nine times in ten, but another choice of orbitals often changes a share by 10 to 60% of itself, and typically moves a centre by 0.1 eV, or by 0.3 for an early metal's d and 0.7 for a metal's p."}, "notes": ["Our DFT code projects the states on free atoms' orbitals, made orthogonal by Löwdin's method, and our own script averages over energy, so counts and shares are approximate.", "A shell's centre is the mean energy of the middle 80% of its filled states, over all its element's atoms, and its marks are the means around their 10% and 90% points. Its count includes its share of the bonds, so a formally empty shell has one too.", "Energies are from the Fermi level, and states are counted down to −12 eV, or −17 for Al 3p. A shell may have gaps between its marks, so its centre is a mean and needn't be a level. Weight in a distant band can pull a mark far out, and the centre too.", "Densities of states are of both spins, and are converged to about 5%, except beside narrow peaks and in dips. Those at the Fermi level are averaged over about 0.1 eV, so beside a steep edge they take in its tail.", "The rest of the states lies in shells that aren't named, such as most elements' outer s, or in no orbital, as between the atoms. Most metals' empty p shells aren't projected on, so their neighbours' counts and shares take in part of that weight.", "The empty d shell of Sr is projected on for the shares, and not for the counts.", "The d shell of Sr is wide enough to take in part of the neighbours' states, so its weight at the Fermi level can be too high."], "caution": "The crystal's structure or ground state is in some doubt; see the notes after the results.", "structure": {"cell": {"a": 4.331, "c": 11.661}, "sites": [["Sr", "1a", 0, 0, 0], ["Sr", "1b", 0.5, 0.5, 0.4996], ["Ag", "1a", 0, 0, 0.3835], ["Al", "1a", 0, 0, 0.6098], ["Al", "1b", 0.5, 0.5, 0.1126], ["Al", "1b", 0.5, 0.5, 0.8855], ["Al", "2c", 0.5, 0, 0.2494], ["Al", "2c", 0.5, 0, 0.7492]], "relaxed_in": "r²SCAN", "starting_structure": "a guess, made by putting other elements into another crystal's structure, and relaxing or resizing it with learned potentials"}, "values": {"filled_shells": {"Ag 4d": {"electrons_per_atom": 9.8, "centre_eV": -5.54, "lower_mark_eV": -6.1, "upper_mark_eV": -4.7}, "Al 3p": {"electrons_per_atom": 2.4, "centre_eV": -2.9, "lower_mark_eV": -6.8, "upper_mark_eV": -0.6}}, "states_at_the_fermi_level_per_eV_per_atom": 0.23, "mean_states_per_eV_per_atom_in_ranges_from_the_fermi_level": {"−1.5 to 0 eV": 0.43, "−0.3 to 0 eV": 0.32, "0 to 0.3 eV": 0.2, "0 to 1.5 eV": 0.32}, "shares_at_the_fermi_level_percent": {"Al 3p": 61, "Sr 4d": 22, "Ag 4d": 2, "the rest": 15}, "states_at_the_fermi_level_per_eV_per_atom_of_its_element": {"Sr 4d": 0.24, "Ag 4d": 0.039, "Al 3p": 0.2}}, "ground_state": {"method": "r²SCAN", "program": "our DFT code", "energy_above_hull_meV_per_atom": 0, "magnetic_order": "none"}, "notes_on_the_results": {"notes": ["Within 1.5 eV of the Fermi level the density of states, per eV and atom and averaged over about 0.1 eV, is highest (0.58) at −1.40 eV. Within 1.5 eV of the Fermi level it is lowest (0.19) at +0.30 eV.", "The remaining notes are on the crystal's structure and ground state.", "Learned potentials relaxed some other structures of this formula and put them higher, and DFT didn't calculate them, so one may still be lower."]}, "run_times": {"this_property": ["Our DFT code, r²SCAN single point with density of states, 2 runs (10 atoms, 192 k-points, 1,350-point k-mesh for the density of states): 16 to 19 s each on 16 vCPUs (AMD EPYC).", "Of these, the runs added for the analysis of the shells (methods run: r²SCAN) used 5.1 vCPU-minutes.", "Of these, the runs added for the analysis of the Fermi level (methods run: r²SCAN) used 4.3 vCPU-minutes.", "A calculation may also rest on runs that weren't added for it."]}}